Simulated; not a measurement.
{"formula": "LiBa3OsO6", "space_group": "R-3c", "property": "effective masses", "method": {"name": "r²SCAN without spin–orbit coupling or phonons, as the bare bands' conductivity masses, averaged over each edge's carriers at 300 K", "program": "The DFT code and BoltzTraP2 26.3.1"}, "notes": ["A carrier's mass is the harmonic mean over directions.", "The distance to the next band is the least at one k-point, among the states within 0.1 eV of the edge.", "Spin–orbit coupling on its heavy atoms can change the masses markedly.", "The moments are held in their order, which a real crystal may have lost at 300 K. Another order, even of nearly the same energy, can halve or double a heavy mass.", "Coordinates of k are in the reciprocal axes of the conventional cell.", "The remaining notes are on the crystal's structure and ground state.", "With spin–orbit coupling a gap in r²SCAN is usually too narrow, so it needn't be nearer the real one than the gap without.", "The magnetic orders were compared without spin–orbit coupling, which is strong on Os, and can change which is lowest.", "r²SCAN can choose the wrong magnetic order, or give one to a crystal that really has none."], "caution": "Some of these results are doubtful; see the notes after them.", "structure": {"cell": {"a": 10.186, "c": 11.483}, "sites": [["Li", "6a", 0, 0, 0.25], ["Ba", "18e", 0.3552, 0, 0.25], ["Os", "6b", 0, 0, 0], ["O", "36f", 0.0168, 0.1636, 0.3961]], "relaxed_in": "r²SCAN", "starting_structure": "a guess, made by putting other elements into another crystal's structure, and relaxing or resizing it with learned potentials"}, "values": {"electron_mass_mₑ": 6.3, "electron_masses_by_direction_mₑ": {"in the ab plane": 6.2, "along c": 6.4}, "electron_density_of_states_mass_mₑ": 9.6, "effective_density_of_conduction_states_at_300_K_per_cm3": 7.5e+20, "conduction_bottom_at": "zone-boundary point k = (0.5, 0, 0.5)", "distance_to_the_next_conduction_band_of_its_spin_eV": 0.0, "hole_mass_mₑ": 16, "hole_masses_by_direction_mₑ": {"in the ab plane": 20, "along c": 11}, "hole_density_of_states_mass_mₑ": 24, "effective_density_of_valence_states_at_300_K_per_cm3": 2.9e+21, "valence_top_at": "near k = (0.23, 0.73, 0.22)", "distance_to_the_next_valence_band_of_its_spin_eV": 0.0}, "ground_state": {"method": "r²SCAN", "program": "dft", "energy_above_hull_meV_per_atom": 0, "magnetic_order": "antiferromagnetic"}, "notes_on_the_results": {"notes": ["The valence band comes within 0.02 eV of its top at the zone-boundary point k = (0.5, 0, 0.5) too.", "The gap of these bands, 1.54 eV, is well under HSE06's, 2.76, so their edges may be other states than the real ones, or have other shapes.", "The remaining notes are on the crystal's structure and ground state.", "Without a U, the gap in r²SCAN of a compound with moments on an open d shell can be several times too narrow."], "on_the_method": {"known_error": "We have no test on magnets or on bands as narrow as its electrons' and holes', whose masses depend strongly on the functional, and whose real carriers often hop as small polarons."}}, "run_times": {"this_property": ["r²SCAN single point with band energies, 6 runs (22 atoms, 128 k-points, spin-polarised): from 11 s (bands at 1 k-point) to 64 s (bands at 320 k-points) on 16 vCPUs, summing to 3.0 min.", "BoltzTraP2, band interpolation and Boltzmann transport (22 atoms, 12 bands, 251 irreducible k-points): 4 s on 4 vCPUs (AMD EPYC).", "Together these used 48 vCPU-minutes."]}}